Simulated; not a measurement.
{"formula": "Mn2As3", "space_group": "C2/m", "property": "magnetic ground state among collinear orders", "method": {"name": "r²SCAN", "program": "dft", "known_error": "On metals of V to Ni other than oxides and halides in our tests, it told rightly whether a magnet has a net moment or is an antiferromagnet in 82 of 96, made strong magnets' net moments 14% too large on average, and gave moments to 13 of 22 that have no magnetic order. Its competing phases and elements may have used any of our builds. Put on one zero, their energies agreed within 0.13 meV per atom in nine of ten, but about one magnetic run in fifty ended in another state."}, "notes": ["The moments are spins alone, and a site's is that within a sphere whose radius is about 0.4 of its atom's shortest bond.", "A label such as Mn1 counts that element's sites, in the structure's order.", "The polarisation is averaged over about 0.1 eV.", "Moments that are too large can reverse the polarisation's sign, as they do in iron.", "In our tests r²SCAN made most magnetic metals' net moments too large, a few by over half. A weak moment can be several times too large, and even a large one may not be real.", "r²SCAN's large moments on Mn made several metals' volumes over 5% too large in our tests."], "caution": "Some of these results are doubtful; see the notes after them.", "values": {"magnetic_order": "ferromagnetic", "kind_of_order_is_decided_in_this_method": true, "net_moment_μB_per_formula_unit": 6.19, "magnetisation_T": 0.78, "site_moments_μB": {"Mn1": 3.42, "Mn2": 3.27, "As1": -0.23, "As2": -0.23, "As3": -0.11}, "spin_polarisation_at_fermi_level_percent": 54, "list_of_orders": [{"order": "parallel spins", "energy_meV_per_magnetic_atom": 0}, {"order": "spins opposed in none of the Mn1–Mn2 pairs at 3.04 Å, none of the Mn1–Mn1 pairs at 3.48 Å, all of the Mn2–Mn2 pairs at 3.52 Å and all of the Mn1–Mn2 pairs at 4.39 Å", "energy_meV_per_magnetic_atom": 26}, {"order": "spins opposed in none of the Mn1–Mn2 pairs at 3.04 Å, none of the Mn1–Mn1 pairs at 3.48 Å, none of the Mn2–Mn2 pairs at 3.52 Å and all of the Mn1–Mn2 pairs at 4.39 Å", "energy_meV_per_magnetic_atom": 29}, {"order": "spins opposed in all of the Mn1–Mn2 pairs at 3.04 Å, none of the Mn1–Mn1 pairs at 3.48 Å, none of the Mn2–Mn2 pairs at 3.52 Å and none of the Mn1–Mn2 pairs at 4.39 Å", "energy_meV_per_magnetic_atom": 71}]}, "structure": {"cell": {"a": 12.82, "b": 3.65, "c": 9.584, "beta": 124.74}, "sites": [["Mn", "4i", 0.1201, 0, 0.3422], ["Mn", "4i", 0.2467, 0, 0.1541], ["As", "4i", 0.1197, 0, 0.8372], ["As", "4i", 0.3571, 0, 0.4669], ["As", "4i", 0.3978, 0, 0.8617]], "relaxed_in": "r²SCAN", "starting_structure": "a guess, made by putting other elements into another crystal's structure, and relaxing or resizing it with learned potentials"}, "ground_state": {"method": "r²SCAN", "program": "dft", "energy_above_hull_meV_per_atom": 65}, "notes_on_the_results": {"notes": ["By their coarse meshes of k-points, the list's energies can be several meV off.", "This is the lowest state found from 25 collinear starts. The list's distances and energies, per Mn, are from rougher runs with fewer k-points, on the structure relaxed from parallel spins. With the two compared states relaxed and with the full k-points, the best other state lies 11.2 meV per Mn higher. The list leaves out further states, from +43 up.", "The best other state, which lay at +26 meV per Mn in the rougher runs, has relaxed into a structure that differs from the ground state's by a strain of up to 3.4% and shifts of up to 0.11 Å. A start with parallel spins that is relaxed from there reaches no clearly lower form."]}}